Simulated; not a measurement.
{"series": "Adsorption of OH on hydroxylated Al₂O₃", "what_changes": "its form and face", "about": "These values are gathered from the members' own records, and the series may have further members that aren't given here. A pair of members is compared in the methods that have both. The methods disagree on it if two put it in opposite orders, each by more than any stated margin, and it's otherwise too close to tell if one is within that margin. Signs are counted likewise. A percentage is null where the mean size is within the margin. Agreement between methods doesn't show that they're right.", "quantities": [{"quantity": "adsorption energy, in eV", "methods_and_checks": ["Plane-wave PAW DFT, with one adsorbate in a periodic slab's cell. A learned potential proposed the poses, r²SCAN+rVV10 relaxed the best, and the other functionals took its lowest structure, which they relaxed again on metals and left as it was elsewhere, so another form may be lower in them. Each value is for the lowest structure found in which the adsorbate stays whole, counted from the clean slab and the free adsorbate, and is negative for binding. A member that reacted in every start, or in effect in its lowest structure, is missing. Reactions weren't searched for and no barrier was calculated, so a member with no remark on a lower product may be only metastable too. Members can also differ in their cell, as each one's coverage shows, and unlike surfaces in their slab's thickness and in how fully they're ended."], "members": [{"member": "hydroxylated α-Al₂O₃(0001), with 15.3 bridging OH per nm²", "note": "0.7 per nm²; hydrogen-bonded; the search also met a lower product of a reaction, at -1.02 eV in r²SCAN+rVV10; its class is unchecked against measurements", "r²SCAN+rVV10": -0.61, "rev-vdW-DF2": -0.66, "RPBE-D3": -0.57, "HSE06-D3": -0.53, "ωB97M-V": -0.5}, {"member": "hydroxylated α-Al₂O₃(1-102), with 4.1 terminal OH and 4.1 bridging OH per nm²", "note": "0.8 per nm²; O bonded to the surface's Al at 1.78 Å, hydrogen-bonded, with 1 O–H bond of the slab opened; counted from a metastable form of the clean slab; its class is unchecked against measurements", "r²SCAN+rVV10": -2.03, "rev-vdW-DF2": -2.09, "RPBE-D3": -1.82, "HSE06-D3": -1.75, "ωB97M-V": -1.68}, {"member": "amorphous Al₂O₃ with 7.2 OH per nm²", "note": "0.9 per nm²; O bonded to the surface's Al at 1.88 Å; counted from a metastable form of the clean slab; the search also met a lower product of a reaction, at -1.53 eV in r²SCAN+rVV10; its class is unchecked against measurements", "r²SCAN+rVV10": -1.1, "rev-vdW-DF2": -1.29, "RPBE-D3": -1.09, "HSE06-D3": -0.78, "ωB97M-V": -0.7}], "agreement": {"margin": 0.05, "all methods": {"on_each_member's_sign": {"agree": 3, "disagree": 0}, "on_each_pair's_order": {"agree": 3, "disagree": 0}}, "rev-vdW-DF2 against r²SCAN+rVV10": {"on_each_member's_sign": {"agree": 3, "disagree": 0}, "on_each_pair's_order": {"agree": 3, "disagree": 0}, "mean_difference": -0.1, "mean_absolute_difference_as_percent_of_the_mean_size": 8.0, "mean_absolute_difference_in_changes_between_members_as_percent_of_their_mean_size": 9.9}, "RPBE-D3 against r²SCAN+rVV10": {"on_each_member's_sign": {"agree": 3, "disagree": 0}, "on_each_pair's_order": {"agree": 3, "disagree": 0}, "mean_difference": 0.0867, "mean_absolute_difference_as_percent_of_the_mean_size": 7.0, "mean_absolute_difference_in_changes_between_members_as_percent_of_their_mean_size": 14.1}, "HSE06-D3 against r²SCAN+rVV10": {"on_each_member's_sign": {"agree": 3, "disagree": 0}, "on_each_pair's_order": {"agree": 3, "disagree": 0}, "mean_difference": 0.227, "mean_absolute_difference_as_percent_of_the_mean_size": 18.2, "mean_absolute_difference_in_changes_between_members_as_percent_of_their_mean_size": 16.9}, "ωB97M-V against r²SCAN+rVV10": {"on_each_member's_sign": {"agree": 3, "disagree": 0}, "on_each_pair's_order": {"agree": 3, "disagree": 0}, "mean_difference": 0.287, "mean_absolute_difference_as_percent_of_the_mean_size": 23.0, "mean_absolute_difference_in_changes_between_members_as_percent_of_their_mean_size": 20.4}}}]}